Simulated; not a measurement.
{"property": "how strain changes a point defect's energies", "host": "bixbyite Sc2O3", "formula": "Sc2O3", "defect": "Mg on a site of Sc paired with Zr on a site of Sc", "symbol": "Mg_Sc–Zr_Sc", "method": "Plane-wave PAW DFT, in a supercell of 160 sites with one k-point away from Γ, Gaussian smearing of 0.01 eV and no symmetry, at 0 K and without vibrations, dispersion or spin–orbit coupling. Each charge starts from its own lowest site, structure and spin, which a search of many sites, rebonded shapes and random moves had found in r²SCAN and HSE06, without strain and with an older build. HSE06 relaxed the atoms to 0.005 eV/Å without strain, and to 0.01 at each strain of the series. DD-r²SCAN and r²SCAN each moved the atoms again, without strain. Each method has its own lattice and elastic constants, and its cutoff's middle is 510 eV in HSE06, 570 eV in DD-r²SCAN and 570 eV in r²SCAN. DD-r²SCAN is a dielectric-dependent global hybrid on r²SCAN, whose 23.5% of exact exchange is the inverse of r²SCAN's optical permittivity. Each relaxed cell was searched for lower electronic states. A strained one starts from the unstrained structure and magnetic order, so another form may come lower under strain. Dipoles come from the stress less the perfect supercell's, averaged over the defect's own symmetry. Charged formation energies have Kumagai and Oba's correction, with r²SCAN's static permittivity and its slope in the strain. Their dipoles take the band edge's own slope, in place of the program's estimated offset.", "known_error": "Against measurements, and as a share of their mean size, HSE06 missed the volumes of 12 dopants in Si, Ge, GaAs and diamond by 20% on average, the pressure shifts of 16 levels in Si, Ge, GaAs and InP by 19%, and the traceless dipoles of 6 defects in Si and diamond by 26%, with every clear sign right. Most of those levels' shifts are largely the band's own. No other host was checked, and so no oxide or nitride.", "definitions": "Strain and stress are positive in tension. The conventional cell's a lies along x and its b in the plane of x and y, and tensors are listed as xx, yy, zz, yz, xz and xy. The elastic dipole is minus the formation energy's slope in the strain, with the atoms' chemical potentials fixed. The relaxation volume is that energy's slope in the pressure, where 1 Å³ is 6.24 meV/GPa. It's the crystal's change of volume at a fixed number of sites. An atom's listed neighbours are only its nearest, and may leave out bonds that are over about a tenth longer. A charged defect's values depend on where its electrons go, and have the Fermi level tied to the valence band's top unless they name the conduction band. Where a strain splits either edge, dipoles and slopes take its mean, while the series takes the highest valence state and the lowest conduction one. Under biaxial strain the crystal is a film on the named plane with a free face, and under uniaxial stress a bar along the named direction with free sides, both by linear elasticity. Slopes are for the printed orientation under each equivalent plane or direction. The series takes at each sign the one that lowers the energy most, as if the defect could turn. Each charge is oriented and turned by itself, so the difference of two charges' printed slopes needn't be a level's. The values hold only for the printed form and its copies under the host's symmetry. Any form on an unlike site or along an unlike bond wasn't strained, though it can lie close in energy and have slopes of the other sign.", "notes": ["At the charge -2: In the search this pair lay above its separated parts at every Fermi level, so it isn't bound, and would last only while they can't move.", "By the search it can also take the charge +1, at which it wasn't strained."], "host_crystal": {"space_group": "Ia-3", "a_b_c_Å": {"HSE06": [9.825, 9.825, 9.825], "DD-r²SCAN": [9.799, 9.799, 9.799], "r²SCAN": [9.834, 9.834, 9.834]}, "volume_per_atom_Å3": {"HSE06": 11.85, "DD-r²SCAN": 11.76, "r²SCAN": 11.89}, "bulk_modulus_GPa": {"HSE06": 182, "DD-r²SCAN": 192, "r²SCAN": 182}, "elastic_constants_in_HSE06_GPa": {"C11": 292, "C12": 128, "C44": 95}, "band_gap_eV": {"HSE06": 5.71, "DD-r²SCAN": 6.73, "r²SCAN": 4.44}, "gap_under_pressure_meV_per_GPa": {"HSE06": 8.1, "DD-r²SCAN": 8.1, "r²SCAN": 8.3}, "dipole_to_add_per_unit_charge_for_the_conduction_band_in_HSE06_eV": [1.5, 1.5, 1.5, 0.0, 0.0, 0.0]}, "states": [{"charge": 0, "net_spin_μB": 0, "structure_in_HSE06": {"point_group_within_0.1_Å": "1", "in_words": "One Mg has 6 O at 2.10 to 2.18 Å, and lies on a site of Sc, which in the perfect crystal has 6 neighbours at a mean 2.12 Å. One Zr has 6 O at 2.04 to 2.15 Å, and lies on a site of Sc, which in the perfect crystal has 6 neighbours at a mean 2.12 Å.", "nearest_atoms_Å": ["Zr 0.00 -1.05 -1.23", "Mg 0.00 1.05 1.23", "O -1.28 -0.39 0.22", "O 0.91 -2.60 -0.20", "O 1.27 -0.38 -2.76", "O -0.92 -2.59 -2.31", "O 1.30 2.42 2.15", "O 1.40 0.05 -0.11", "O -1.40 1.97 2.50", "O 0.96 -0.28 2.59", "O -0.96 2.31 -0.20", "O -1.38 0.08 -2.42"]}, "Bader_charges_and_volumes_in_HSE06": "Mg +1.76 e and 4.9 Å³; Zr +2.68 e and 10.2 Å³; the perfect host's O -1.43 e and 14.1 Å³; the perfect host's Sc +2.14 e and 8.4 Å³", "elastic_dipole_eV": {"HSE06": [0.0, 0.0, 0.1, -0.5, -0.3, 0.3], "DD-r²SCAN": [-0.2, -0.2, -0.1, -0.5, -0.3, 0.4], "r²SCAN": [0.1, 0.1, 0.2, -0.4, -0.2, 0.3]}, "relaxation_volume_Å3": {"HSE06": 0.0, "DD-r²SCAN": -0.1, "r²SCAN": 0.1}, "slopes_of_the_formation_energy": {"meV_per_%_of_biaxial_strain": {"(0 0 1)": {"HSE06": 1, "DD-r²SCAN": 3, "r²SCAN": 0}, "(0 1 0)": {"HSE06": 0, "DD-r²SCAN": 1, "r²SCAN": -1}, "(1 0 0)": {"HSE06": -2, "DD-r²SCAN": 1, "r²SCAN": -2}}, "meV_per_%_of_strain_under_uniaxial_stress": {"[1 1 0], [1 0 -1]": {"HSE06": -4, "DD-r²SCAN": -3, "r²SCAN": -3}, "[1 -1 0], [1 0 1], [0 1 1]": {"HSE06": 4, "DD-r²SCAN": 6, "r²SCAN": 3}, "[0 1 -1]": {"HSE06": -6, "DD-r²SCAN": -6, "r²SCAN": -6}}}}, {"charge": -2, "net_spin_μB": 0, "structure_in_HSE06": {"point_group_within_0.1_Å": "1", "in_words": "One Mg has 6 O at 2.02 to 2.18 Å, and lies on a site of Sc, which in the perfect crystal has 6 neighbours at a mean 2.12 Å. One Zr has 5 O at 2.06 to 2.19 Å and 1 O at 2.40 Å, and lies 0.27 Å from a site of Sc, which in the perfect crystal has 6 neighbours at a mean 2.12 Å.", "nearest_atoms_Å": ["Zr -0.10 -1.11 -1.16", "Mg 0.10 1.11 1.16", "O -1.21 -0.15 0.28", "O 1.12 -2.57 -0.30", "O 1.39 2.46 2.08", "O -0.73 -2.53 -2.57", "O -1.32 2.04 2.43", "O 1.45 0.07 -0.17", "O 1.06 -0.24 2.54", "O -1.32 0.10 -2.46", "O -0.88 2.41 -0.29", "O 1.37 -0.33 -2.88"]}, "Bader_charges_and_volumes_in_HSE06": "Mg +1.76 e and 4.8 Å³; Zr +2.00 e and 14.4 Å³", "elastic_dipole_eV": {"HSE06": [6.5, 6.7, 6.4, 1.1, -1.5, 0.4], "DD-r²SCAN": [6.4, 6.5, 6.3, 1.1, -1.5, 0.4], "r²SCAN": [6.2, 6.3, 6.1, 1.2, -1.3, 0.4]}, "relaxation_volume_Å3": {"HSE06": 5.7, "DD-r²SCAN": 5.3, "r²SCAN": 5.5}, "relaxation_volume_with_the_Fermi_level_at_the_conduction_band_Å3": {"HSE06": 3.1, "DD-r²SCAN": 2.7, "r²SCAN": 2.8}, "slopes_of_the_formation_energy": {"meV_per_%_of_biaxial_strain": {"(0 0 1)": {"HSE06": -76, "DD-r²SCAN": -73, "r²SCAN": -71}, "(0 1 0)": {"HSE06": -70, "DD-r²SCAN": -68, "r²SCAN": -66}, "(1 0 0)": {"HSE06": -74, "DD-r²SCAN": -71, "r²SCAN": -68}}, "meV_per_%_of_strain_under_uniaxial_stress": {"[1 1 0]": {"HSE06": -34, "DD-r²SCAN": -33, "r²SCAN": -31}, "[1 -1 0]": {"HSE06": -24, "DD-r²SCAN": -23, "r²SCAN": -22}, "[1 0 -1]": {"HSE06": -45, "DD-r²SCAN": -45, "r²SCAN": -42}, "[1 0 1]": {"HSE06": -9, "DD-r²SCAN": -8, "r²SCAN": -9}, "[0 1 -1]": {"HSE06": -14, "DD-r²SCAN": -14, "r²SCAN": -11}, "[0 1 1]": {"HSE06": -42, "DD-r²SCAN": -40, "r²SCAN": -41}}}}], "levels": [{"transition": "(0/-2)", "notes": ["In r²SCAN it lies outside the gap."], "above_the_valence_band_eV": {"HSE06": 5.42, "DD-r²SCAN": 6.05, "r²SCAN": 4.58}, "growth_of_its_distance_from_the_valence_band_meV_per_GPa": {"HSE06": 18, "DD-r²SCAN": 17, "r²SCAN": 17}, "growth_of_its_distance_from_the_conduction_band_meV_per_GPa": {"HSE06": -10, "DD-r²SCAN": -9, "r²SCAN": -8}}], "agreement_of_the_methods": "Each of the defect's volumes and slopes has 3 methods. Of the 13 that aren't close to zero, they agree on every sign, and their range is a median 7% of the largest size. They agree on the order of the charges' volumes.", "series_in_HSE06": {"hydrostatic_pressure": {"volume_change_%": [-1.5, 0.0, 1.5], "pressure_GPa": [2.83, 0.0, -2.64], "band_gap_eV": [5.734, 5.712, 5.69], "charge_0": {"change_in_formation_energy_meV": [-1, 0, -2], "mean_distance_from_Mg_to_its_6_nearest_O_Å": [2.124, 2.139, 2.154], "mean_distance_from_Zr_to_its_6_nearest_O_Å": [2.087, 2.094, 2.101]}, "charge_-2": {"change_in_formation_energy_meV": [95, 0, -100], "mean_distance_from_Mg_to_its_6_nearest_O_Å": [2.105, 2.12, 2.135], "mean_distance_from_Zr_to_its_5_nearest_O_Å": [2.111, 2.118, 2.124]}, "(0/-2)_above_the_valence_band_eV": [5.472, 5.425, 5.375]}, "biaxial_strain_on_(0 0 1)_unless_another_is_named": {"strain_%": [-2.0, -1.0, 0.0, 1.0, 2.0], "stress_GPa": [-6.55, -3.17, 0.0, 2.97, 5.76], "volume_change_per_unit_strain": 1.13, "band_gap_eV": [5.673, 5.697, 5.712, 5.649, 5.582], "rise_of_the_valence_top_beyond_its_mean_slope_meV": [67, 31, 0, 46, 92], "charge_0": {"plane": ["(0 0 1)", "(0 0 1)", null, "(1 0 0)", "(1 0 0)"], "change_in_formation_energy_meV": [-10, -3, 0, -5, -16], "mean_distance_from_Mg_to_its_6_nearest_O_Å": [2.119, 2.128, 2.139, 2.151, 2.165], "mean_distance_from_Zr_to_its_6_nearest_O_Å": [2.082, 2.088, 2.094, 2.099, 2.104]}, "charge_-2": {"plane": ["(0 1 0)", "(0 1 0)", null, "(0 0 1)", "(0 0 1)"], "change_in_formation_energy_meV": [3, 8, 0, -169, -340], "mean_distance_from_Mg_to_its_6_nearest_O_Å": [2.102, 2.11, 2.12, 2.133, 2.147], "mean_distance_from_Zr_to_its_5_nearest_O_Å": [2.106, 2.112, 2.118, 2.122, 2.126]}, "(0/-2)_above_the_valence_band_eV": [5.431, 5.43, 5.425, 5.343, 5.263]}, "uniaxial_stress_along_[1 1 0]_unless_another_is_named": {"strain_%": [-1.0, 0.0, 1.0], "stress_GPa": [-2.39, 0.0, 2.29], "volume_change_per_unit_strain": 0.43, "band_gap_eV": [5.704, 5.712, 5.688], "rise_of_the_valence_top_beyond_its_mean_slope_meV": [15, 0, 18], "charge_0": {"direction": ["[0 1 1]", null, "[0 1 -1]"], "change_in_formation_energy_meV": [-7, 0, -7], "mean_distance_from_Mg_to_its_6_nearest_O_Å": [2.135, 2.139, 2.143], "mean_distance_from_Zr_to_its_6_nearest_O_Å": [2.092, 2.094, 2.096]}, "charge_-2": {"direction": ["[1 0 1]", null, "[1 0 -1]"], "change_in_formation_energy_meV": [-23, 0, -81], "mean_distance_from_Mg_to_its_6_nearest_O_Å": [2.116, 2.12, 2.123], "mean_distance_from_Zr_to_its_5_nearest_O_Å": [2.113, 2.118, 2.117]}, "(0/-2)_above_the_valence_band_eV": [5.416, 5.425, 5.387]}}, "run_times": ["HSE06 relaxation and search for lower states of the perfect supercell, in the DFT code (160 atoms): 33 s on one H200.", "HSE06 relaxation and search for lower states, in the DFT code, 2 runs (160 atoms): 36 to 44 s each on one H100.", "HSE06 relaxations and searches for lower states under strain of the perfect supercell, in the DFT code, 8 runs (160 atoms): 60 to 115 s each on one H200.", "HSE06 relaxations and searches for lower states under strain, in the DFT code, 2 runs (160 atoms): 228 to 317 s each on one H100.", "DD-r²SCAN relaxation and search for lower states of the perfect supercell, in the DFT code (160 atoms): 51 s on one H200.", "DD-r²SCAN relaxation and search for lower states, in the DFT code, 2 runs (160 atoms): 50 to 88 s each on one H100.", "r²SCAN relaxation and search for lower states of the perfect supercell, in the DFT code (160 atoms): 311 s on 8 vCPUs (AMD EPYC).", "r²SCAN relaxation and search for lower states, in the DFT code, 2 runs (160 atoms): 434 to 811 s each on 8 vCPUs (AMD EPYC 9755)."]}